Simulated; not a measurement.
{"formula": "Ba5Ta2O9(O2)", "space_group": "C2/c", "property": "effective masses", "method": {"name": "r²SCAN without spin–orbit coupling or phonons, as the bare bands' conductivity masses, averaged over each edge's carriers at 300 K", "program": "The DFT code and BoltzTraP2 26.3.1", "known_error": "We have no test on bands as narrow as its holes', whose masses depend strongly on the functional, and whose real carriers often hop as small polarons, while in our tests the electrons' masses of 12 semiconductors were 8% off HSE06's."}, "notes": ["A carrier's mass is the harmonic mean over directions.", "The distance to the next band is the least at one k-point, among the states within 0.1 eV of the edge.", "Spin–orbit coupling on its heavy atoms can change the masses markedly.", "Values are capped at 50 mₑ. A heavier mass is only rough, and the interpolation's noise can make it far too light.", "Coordinates of k are in the reciprocal axes of the conventional cell.", "The remaining notes are on the crystal's structure and ground state.", "In a wide-gap oxide of Ti, V, Nb, Ta, Mo or W, the gap in r²SCAN is typically 0 to 15% below the measured edge of absorption, by our tests."], "structure": {"cell": {"a": 6.081, "b": 10.473, "c": 18.379, "beta": 91.6}, "sites": [["Ba", "4e", 0, 0.1628, 0.25], ["Ba", "8f", 0.0013, 0.4992, 0.3615], ["Ba", "8f", 0.0102, 0.1641, 0.4771], ["Ta", "8f", 0.0086, 0.1674, 0.6702], ["O", "4e", 0, 0.6859, 0.25], ["O", "8f", 0.0271, 0.0067, 0.6234], ["O", "8f", 0.1055, 0.4635, 0.5008], ["O", "8f", 0.2069, 0.2438, 0.8925], ["O", "8f", 0.2187, 0.0972, 0.757], ["O", "8f", 0.2403, 0.256, 0.3722]], "relaxed_in": "r²SCAN", "starting_structure": "a guess, made by putting other elements into another crystal's structure, and relaxing or resizing it with learned potentials"}, "values": {"electron_mass_mₑ": 1.6, "electron_masses_by_direction_mₑ": {"at 20° from [101]": 1.2, "at 34° from [10−1]": 1.7, "along b": 2.5}, "electron_density_of_states_mass_mₑ": 2.6, "effective_density_of_conduction_states_at_300_K_per_cm3": 1e+20, "conduction_bottom_at": "near k = (0.22, 0, −0.11)", "distance_to_the_next_conduction_band_eV": 0.03, "hole_mass_mₑ": 4.4, "hole_masses_by_direction_mₑ": {"along b": 2.7, "along a": 3.2, "normal to the ab plane": "over 50"}, "hole_density_of_states_mass_mₑ": 5.3, "effective_density_of_valence_states_at_300_K_per_cm3": 3e+20, "valence_top_at": "Γ", "distance_to_the_next_valence_band_eV": 0.0}, "ground_state": {"method": "r²SCAN", "program": "dft", "energy_above_hull_meV_per_atom": 0, "magnetic_order": "none"}, "notes_on_the_results": {"notes": ["Holes, whose edge lies at Γ: 2.70 mₑ along b, 3.19 along a and 3100 normal to the ab plane, with a harmonic mean of 4.38. Their density-of-states mass, with all bands and valleys, is 5.26 mₑ. Two bands meet at the edge."]}, "run_times": {"this_property": ["r²SCAN single point with band energies, 7 runs (36 atoms, 24 k-points): from 8 s (bands at 1 k-point) to 88 s (bands at 259 k-points) on 16 vCPUs (AMD EPYC), summing to 5.7 min.", "BoltzTraP2, band interpolation and Boltzmann transport (36 atoms, 7 bands, 509 irreducible k-points): 14 s on 4 vCPUs (AMD EPYC).", "Together these used 92 vCPU-minutes."]}}